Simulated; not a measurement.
{"interface": "coincidence interface of B20 CoSi(001) with Ta-terminated WC-type TaN(0001)", "series": ["Clean interfaces of B20 CoSi(001) with liners and caps", "Clean interfaces of conductors with Ta-terminated WC-type TaN(0001)"], "method": "Plane-wave PAW r²SCAN in our DFT code, at 0 K, with a smooth cutoff centred on 510 eV. The cell is a superlattice of 307 atoms and 154 Å², with no vacuum. The wire, CoSi, has its own lattice, and its partner is strained to fit. The atoms and the period were relaxed with 3×2 k-points in the plane and 0.25 eV of Gaussian smearing. The works are from single points with 5×3 k-points and 0.2 eV, extrapolated to no smearing, each with a search for lower electronic states, magnetic ones included. The superlattice's k-points are staggered along z on purpose, for which our DFT code can warn of an asymmetric mesh. A parted cell has 13 Å of vacuum and a dipole correction, and was shaken and relaxed, with the atoms at the superlattice's second interface held. No reconstruction of a bare face was searched for. r²SCAN+rVV10, PBEsol and RPBE are single points on those structures, scaled to their own volumes of CoSi.", "search": "The learned potentials PET-MAD-XS and PET-MAD proposed forms of a slab, in three independent searches. They made 90 relaxations and 160 short anneals, over translations of one crystal and over the number of CoSi formula units at the interface. DFT's low forms then had 8 anneals of 20 ps on another learned potential. The orientation and the partner's termination were chosen, and not searched. The interface was kept sharp, so mixing and reaction weren't tried. The wire's termination was chosen too, and it kept its formula, though a real interface may be richer in one of its elements. r²SCAN relaxed 6 of the forms. The lowest (on the finer mesh, where several were close), or a more symmetric one within 0.03 eV of it, was closed into the superlattice, whose second interface is as cut. That was relaxed again when shaken. Nothing there was over 0.05 eV lower.", "known_errors": "On the same structures of nine interfaces with small repeats and no magnetic metal, two of them with compound wires, VASP's r²SCAN (with rVV10 for one), on other k-points, gave works of separation within 0.05 J/m², and within 1.4%, of our DFT code's. In 12 interfaces with elemental wires that were drawn at random, and in five on SiO2, further anneals of twice the length, from another seed, found no form over 0.05 eV lower. No conductor's thickness was tested. A real liner is often amorphous, off its formula, oxidised or mixed with the wire, and a small cell has no widely spaced misfit dislocations.", "lab_check": "This sort missed its lab check, of works of adhesion. Differences between pairs were off by 1.35 J/m², or 143% of their measured size. Ours was the weakest of the one to three interfaces that we calculated for a pair. Those are at 0 K, and their bare faces can be far more reactive than real ones, while most measurements were made hot.", "doubts": ["Some of these results are doubtful; see the notes after them."], "works": {"about": "The work of adhesion parts the two materials, and leaves a perfect face of CoSi. It's also the work of separation. The last work parts the wire itself, and leaves its 32 nearest atoms in the cell on the partner, in the nearest minimum.", "work_of_adhesion_J_m2": {"r²SCAN": 4.14, "r²SCAN+rVV10": 4.77, "PBEsol": 4.5, "RPBE": 3.67}, "work_of_parting_within_the_wire_J_m2": {"r²SCAN": 3.03, "r²SCAN+rVV10": 3.64, "PBEsol": 3.52, "RPBE": 2.58}, "weaker_cut_by_the_works_of_separation_and_of_parting": {"within the wire": ["r²SCAN", "r²SCAN+rVV10", "PBEsol", "RPBE"]}}, "r²SCAN": {"surface_cells_of_wire_and_partner": [8, 21], "angle_between_their_shortest_lattice_vectors_deg": 0.0, "wire_strain_percent": 0, "partner_principal_strains_percent": [-0.5, -1.5], "wire_thickness_A": 11.5, "partner_thickness_A": 10.9, "wire_atoms_in_a_full_layer": 32, "wire_atoms_added_at_the_interface": 0, "wires_outer_layers": [{"atoms": 32, "spacing_from_the_partners_first_layer_A": 2.45}], "pairs_across_the_interface": {"Co-N": {"shortest_A": 3.55}, "Co-Ta": {"shortest_A": 2.39, "within_3.55_A": {"pairs_per_nm2": 27.3, "mean_A": 2.94}}, "Si-N": {"shortest_A": 3.57}, "Si-Ta": {"shortest_A": 2.43, "within_3.37_A": {"pairs_per_nm2": 27.3, "mean_A": 2.88}}}, "layers": {"the wire's first layer": {"Co": {"atoms": 16, "bader_charge_e": -0.68, "hirshfeld_moment_muB": 0.08, "mean_size_of_those_moments_muB": 0.28, "range_of_heights_A": 1.27}, "Si": {"atoms": 16, "bader_charge_e": 0.21, "hirshfeld_moment_muB": 0.0, "range_of_heights_A": 1.04}}, "the partner's first layer": {"Ta": {"atoms": 21, "bader_charge_e": 1.16, "hirshfeld_moment_muB": 0.01, "range_of_heights_A": 0.33}}, "the wire's middle": {"Co": {"atoms": 22, "bader_charge_e": -0.51, "hirshfeld_moment_muB": -0.05, "mean_size_of_those_moments_muB": 0.18}, "Si": {"atoms": 18, "bader_charge_e": 0.54, "hirshfeld_moment_muB": 0.0}}, "the partner's middle": {"N": {"atoms": 21, "bader_charge_e": -1.66, "hirshfeld_moment_muB": 0.0}, "Ta": {"atoms": 42, "bader_charge_e": 1.67, "hirshfeld_moment_muB": 0.0}}}, "work_functions_of_the_bare_faces_eV": {"wire": 4.61, "partner, as strained": 5.15}, "sum_of_the_sizes_of_the_atoms_moments_muB": {"joined": 20.1, "parted between the materials": 35.0, "parted within the wire": 38.2}, "with_more_or_fewer_of_the_wires_atoms": {"about": "These are on the relaxations' mesh, with atoms taken from or given to bulk CoSi. The search's slabs have only about 8 Å of the wire, with a free face, and could slide and rebuild.", "lowest_slab_found_by_atoms_added_eV": {"-4": 1.22, "-2": 0.83, "0": 0.0, "+2": 3.92}}}, "structure": {"about": "The superlattice's repeat, relaxed in r²SCAN, in Å. The interface is at z = 11.23, with the wire below it, and x is the wire's [100].", "cell": [[8.764, 0.0, 0.0], [-4.382, 17.529, 0.0], [-0.312, -1.051, 22.454]], "atoms": ["Co 3.882 3.992 0.503", "Co -0.502 4.121 0.508", "Co -0.561 8.758 0.528", "Co 3.947 8.681 0.545", "Si 3.067 6.290 0.577", "Si -1.336 6.476 0.585", "Si 7.466 1.862 0.631", "Si 2.982 1.716 0.663", "Si 3.086 10.933 0.671", "Si -1.466 11.014 0.710", "Co 4.016 17.264 0.721", "Co -0.606 13.179 0.732", "Co -0.593 17.106 0.742", "Co 4.055 13.082 0.756", "Si 3.081 15.164 0.820", "Si 1.692 13.062 0.906", "Si 1.684 17.248 0.906", "Si -1.637 15.138 0.925", "Si 1.688 8.600 0.998", "Si 6.053 4.155 1.085", "Si 1.690 4.043 1.128", "Si 6.054 8.641 1.275", "Co 0.833 6.434 1.306", "Co 0.816 10.894 1.315", "Co 5.190 6.435 1.349", "Co 5.200 1.917 1.366", "Co 0.803 1.946 1.489", "Co 0.853 15.151 1.524", "Si -2.711 17.230 1.525", "Co 5.170 10.843 1.577", "Si -2.705 12.961 1.594", "Co -3.662 15.147 1.780", "Co -1.405 5.437 2.616", "Co 2.989 5.399 2.645", "Co 2.944 9.843 2.705", "Si -0.496 7.730 2.709", "Si 3.854 7.708 2.718", "Si 3.882 3.240 2.731", "Co 7.335 0.995 2.732", "Si -0.537 3.277 2.732", "Co -1.389 9.893 2.746", "Co 3.017 1.012 2.821", "Si -0.470 12.106 2.869", "Co 2.935 14.164 2.884", "Si 3.822 12.084 2.913", "Si -0.488 16.392 2.945", "Si 3.793 16.439 2.967", "Co -1.390 14.211 2.982", "Si 0.845 5.485 3.458", "Si 5.236 5.482 3.474", "Si 0.837 9.900 3.530", "Co 6.116 7.650 3.575", "Co 6.108 3.216 3.577", "Co 1.721 7.649 3.580", "Si 5.239 1.056 3.582", "Co 1.734 3.221 3.599", "Si 5.227 9.882 3.626", "Si 0.825 1.080 3.636", "Si 0.845 14.228 3.711", "Co 1.705 12.005 3.782", "Co -2.655 12.012 3.787", "Co 1.708 16.354 3.806", "Si -3.560 14.237 3.824", "Co -2.660 16.372 3.829", "Co -0.480 4.172 4.834", "Co 3.927 4.164 4.837", "Si 3.036 6.311 4.862", "Si -1.341 6.317 4.875", "Co -0.480 8.566 4.879", "Co 3.906 8.551 4.888", "Si 7.406 1.920 4.968", "Si 3.032 1.918 4.976", "Si 3.026 10.677 5.037", "Co 3.920 -0.218 5.041", "Co 8.277 -0.216 5.042", "Si -1.334 10.691 5.047", "Co 3.890 12.909 5.081", "Co -0.475 12.919 5.084", "Si 3.017 15.058 5.149", "Si -1.349 15.069 5.162", "Si 1.647 4.130 5.685", "Si 6.062 4.113 5.701", "Co 5.186 6.373 5.733", "Co 0.775 6.369 5.735", "Si 1.654 8.507 5.740", "Si 6.063 8.503 5.767", "Co 5.197 1.964 5.824", "Co 0.774 1.980 5.826", "Si 1.662 17.247 5.903", "Si 1.637 -0.260 5.904", "Co 0.778 10.727 5.911", "Co 5.165 10.736 5.920", "Si 1.659 12.861 5.939", "Si -2.719 12.867 5.952", "Co 0.789 15.106 6.003", "Co -3.611 15.123 6.024", "Co 2.973 5.439 6.972", "Co -1.393 5.432 7.002", "Si 3.865 3.297 7.042", "Si 3.868 7.672 7.101", "Co 2.963 1.073 7.134", "Co 7.364 1.071 7.137", "Co 2.958 9.789 7.145", "Si -0.535 3.306 7.161", "Co -1.405 9.785 7.167", "Si -0.539 7.653 7.173", "Co 2.964 14.187 7.284", "Si -0.532 16.448 7.293", "Co -1.426 14.194 7.297", "Si -0.532 12.030 7.330", "Si 3.848 12.030 7.339", "Si 3.845 16.466 7.371", "Si 5.272 5.504 7.831", "Si 0.793 5.470 7.868", "Co 1.701 3.290 7.895", "Co 1.674 7.609 7.935", "Co 6.143 3.237 7.989", "Si 5.242 1.147 7.995", "Si 5.250 9.846 8.024", "Si 0.809 9.814 8.029", "Co 6.129 7.580 8.029", "Si 0.780 1.172 8.031", "Si 0.837 14.249 8.140", "Si -3.574 14.273 8.155", "Co -2.688 16.459 8.155", "Co 1.701 11.951 8.158", "Co 1.736 16.408 8.184", "Co -2.658 11.978 8.198", "Co 3.969 4.220 9.061", "Si 3.023 6.308 9.208", "Co 3.917 8.533 9.240", "Si 3.016 2.040 9.313", "Co 3.894 -0.100 9.343", "Co -0.526 4.235 9.347", "Co -0.501 8.502 9.414", "Co -0.501 12.966 9.490", "Co 3.862 12.957 9.514", "Co 8.248 -0.059 9.556", "Si -1.371 15.193 9.615", "Si 3.021 10.613 9.630", "Si -1.352 10.703 9.757", "Si 2.995 15.123 9.841", "Si -1.375 6.336 9.863", "Si 7.379 2.120 9.921", "Si 1.952 4.255 9.933", "Si 5.997 4.286 10.026", "Co 0.925 6.244 10.071", "Co 5.018 6.351 10.076", "Si 1.790 8.343 10.080", "Co 5.042 2.171 10.126", "Co 0.911 2.260 10.149", "Si 5.991 8.422 10.153", "Si 1.733 0.062 10.174", "Si 5.983 -0.049 10.207", "Si 1.628 12.801 10.249", "Si -2.740 12.986 10.251", "Co 0.839 10.516 10.290", "Co 5.194 10.656 10.291", "Co 0.744 15.202 10.314", "Co -3.532 15.278 10.332", "Ta 4.343 4.152 12.109", "Ta 2.896 6.630 12.128", "Ta 2.903 1.592 12.157", "Ta -1.445 9.246 12.229", "Ta 4.330 9.141 12.234", "Ta 7.321 4.054 12.238", "Ta -1.453 14.170 12.247", "Ta 2.927 11.638 12.254", "Ta -0.041 6.665 12.272", "Ta -0.019 1.520 12.274", "Ta 2.930 16.570 12.279", "Ta -0.010 16.679 12.282", "Ta 5.874 6.648 12.290", "Ta 1.400 4.139 12.301", "Ta 0.002 11.749 12.311", "Ta 5.849 1.590 12.328", "Ta 4.358 14.077 12.332", "Ta 1.461 9.228 12.391", "Ta 1.483 14.174 12.418", "Ta -2.965 16.593 12.440", "Ta -2.937 11.661 12.443", "N 2.907 4.973 13.660", "N 5.829 4.947 13.671", "N 4.363 2.454 13.673", "N 1.445 2.421 13.699", "N 4.376 7.474 13.705", "N 1.447 7.477 13.719", "N -0.035 4.993 13.730", "N -1.472 7.516 13.733", "N 7.306 2.445 13.752", "N 5.829 9.965 13.765", "N 2.907 -0.054 13.767", "N 5.830 -0.082 13.771", "N -0.020 10.021 13.774", "N 2.929 9.986 13.778", "N -0.013 14.991 13.784", "N 1.453 12.471 13.810", "N -2.930 14.932 13.812", "N -1.464 12.505 13.816", "N -0.012 -0.092 13.824", "N 2.933 14.957 13.838", "N 4.383 12.461 13.849", "Ta 4.367 4.127 15.105", "Ta 2.911 6.635 15.122", "Ta 1.446 4.126 15.140", "Ta 2.909 1.623 15.143", "Ta 7.288 4.126 15.144", "Ta 5.829 6.635 15.151", "Ta -0.014 6.644 15.156", "Ta 5.828 1.617 15.179", "Ta -1.471 9.145 15.180", "Ta 4.375 9.135 15.184", "Ta -0.012 1.615 15.184", "Ta 1.452 9.141 15.203", "Ta -0.011 16.648 15.208", "Ta 2.911 16.640 15.225", "Ta -0.008 11.651 15.229", "Ta 2.916 11.643 15.230", "Ta -1.465 14.146 15.235", "Ta -2.928 16.636 15.249", "Ta 1.454 14.142 15.257", "Ta -2.926 11.642 15.262", "Ta 4.377 14.135 15.265", "N 2.910 4.961 16.573", "N 5.824 4.963 16.582", "N -0.010 4.960 16.588", "N 4.368 2.465 16.594", "N 1.448 2.459 16.603", "N 1.452 7.463 16.604", "N 4.371 7.466 16.605", "N -1.476 7.463 16.608", "N 7.290 2.452 16.613", "N -0.008 9.971 16.644", "N 2.911 -0.045 16.651", "N 2.919 9.970 16.654", "N 5.831 -0.045 16.654", "N 5.830 9.967 16.659", "N -0.011 -0.053 16.669", "N -0.010 14.982 16.686", "N 1.456 12.473 16.687", "N -1.469 12.478 16.696", "N 2.918 14.973 16.703", "N -2.930 14.972 16.709", "N 4.376 12.474 16.711", "Ta -1.479 4.127 18.022", "Ta 2.912 6.627 18.030", "Ta 4.369 4.137 18.031", "Ta 1.448 4.130 18.042", "Ta -0.012 6.622 18.043", "Ta 2.909 1.632 18.045", "Ta 5.827 6.631 18.060", "Ta -1.472 9.124 18.065", "Ta -0.015 1.623 18.076", "Ta 5.828 1.633 18.078", "Ta 1.456 9.128 18.085", "Ta 4.376 9.133 18.098", "Ta -0.010 16.663 18.110", "Ta 2.910 16.651 18.118", "Ta -0.006 11.635 18.119", "Ta 2.917 11.635 18.130", "Ta 1.453 14.146 18.145", "Ta -2.933 16.651 18.145", "Ta -1.466 14.145 18.148", "Ta -2.929 11.638 18.163", "Ta 4.376 14.142 18.187", "N -0.018 4.941 19.437", "N 5.825 4.983 19.461", "N 1.437 7.440 19.463", "N 2.913 4.954 19.464", "N 1.429 2.474 19.473", "N 0.001 9.927 19.483", "N 4.379 2.505 19.486", "N -1.473 7.415 19.494", "N 7.292 2.448 19.500", "N 4.380 7.473 19.518", "N 5.828 0.007 19.532", "N 2.909 -0.026 19.532", "N 2.921 9.933 19.542", "N -0.019 -0.039 19.543", "N -2.922 9.959 19.544", "N 1.440 12.474 19.552", "N 0.008 15.025 19.561", "N -1.463 12.439 19.600", "N 2.909 14.967 19.618", "N -2.930 14.991 19.624", "N 4.381 12.469 19.633", "Ta -1.467 4.138 20.834", "Ta 2.890 1.722 20.862", "Ta -1.422 9.074 20.869", "Ta 2.886 6.648 20.875", "Ta 4.364 4.226 20.956", "Ta 7.263 -0.847 20.960", "Ta 0.008 6.552 20.969", "Ta 2.894 11.606 20.990", "Ta -1.439 14.159 20.990", "Ta 4.372 -0.806 21.004", "Ta 0.023 1.628 21.005", "Ta 1.437 4.118 21.017", "Ta 0.008 11.543 21.020", "Ta 1.441 9.048 21.025", "Ta 4.381 9.159 21.033", "Ta 5.803 1.726 21.044", "Ta 5.821 6.644 21.050", "Ta 1.414 14.095 21.057", "Ta 1.460 -0.855 21.132", "Ta -2.907 11.592 21.153", "Ta 4.412 14.145 21.185"]}, "notes_on_the_results": {"doubts": ["The superlattice has an electronic state 0.25 eV below the one in which it was relaxed. The works take that state, with no new relaxation.", "For the superlattice our DFT code warned of lost_moment (in PBEsol and RPBE).", "For the parted cell our DFT code warned of lost_moment (in PBEsol and RPBE) and unconfirmed_state (in r²SCAN, r²SCAN+rVV10 and RPBE).", "For the cell that is parted in the wire our DFT code warned of changed_order (in r²SCAN+rVV10 and RPBE), lost_moment (in PBEsol and RPBE) and unconfirmed_state (in r²SCAN and r²SCAN+rVV10)."]}, "run_times": ["search for the interface's forms with the learned potentials PET-MAD-XS and PET-MAD, 3 runs (275 atoms): 1,176 to 2,077 s each on 16 vCPUs (AMD EPYC, Intel Xeon).", "r²SCAN relaxation of a bulk crystal, in our DFT code, 2 runs (2 to 8 atoms): 19 to 20 s each on 8 vCPUs (AMD EPYC).", "r²SCAN relaxation, in our DFT code, 12 runs (271 to 307 atoms): 19 to 186 s each on one H200.", "anneals by molecular dynamics, and relaxations with a learned potential, and not DFT, 2 runs (273 to 275 atoms): 494 to 648 s each on one shared H100.", "r²SCAN relaxation, in our DFT code, in which at least one calculation stopped for want of memory: 541 s on 16 vCPUs (AMD EPYC).", "r²SCAN relaxation, in our DFT code (275 atoms): 575 s on 32 vCPUs (AMD EPYC).", "search for the second interface's translation with the learned potential PET-MAD (307 atoms): 364 s on 8 vCPUs (AMD EPYC).", "r²SCAN single point, in our DFT code, 4 runs (307 atoms): 1,010 to 3,528 s each on one H200.", "r²SCAN+rVV10 relaxation of a bulk crystal, in our DFT code (8 atoms): 23 s on 8 vCPUs (AMD EPYC).", "r²SCAN+rVV10 single point, in our DFT code, 3 runs (307 atoms): 1,002 to 2,090 s each on one H200.", "PBEsol relaxation of a bulk crystal, in our DFT code (8 atoms): 20 s on 8 vCPUs (AMD EPYC).", "PBEsol single point, in our DFT code, 3 runs (307 atoms): 78 to 185 s each on one H200.", "RPBE relaxation of a bulk crystal, in our DFT code (8 atoms): 22 s on 8 vCPUs (AMD EPYC).", "RPBE single point, in our DFT code, 2 runs (307 atoms): 119 to 493 s each on one H200.", "r²SCAN single point, in our DFT code (307 atoms): 1,249 s on one H100.", "RPBE single point, in our DFT code (307 atoms): 553 s on one H100."]}